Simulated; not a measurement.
{"formula": "FrCa2Ta3O10", "space_group": "P4/mmm", "property": "effective masses", "method": {"name": "r²SCAN without spin–orbit coupling or phonons, as the bare bands' conductivity masses, averaged over each edge's carriers at 300 K", "program": "The DFT code and BoltzTraP2 26.3.1"}, "notes": ["A carrier's mass is the harmonic mean over directions.", "The distance to the next band is the least at one k-point, among the states within 0.1 eV of the edge.", "Spin–orbit coupling on its heavy atoms can change the masses markedly.", "Values are capped at 50 mₑ. A heavier mass is only rough, and the interpolation's noise can make it far too light.", "The remaining notes are on the crystal's structure and ground state.", "Nearly all the compounds of Fr from which the hull is built are copies of like elements' compounds, so a missing competing phase is likelier than usual.", "The gap in r²SCAN is typically 20 to 30% too narrow, by our tests."], "caution": "Some of these results are doubtful; see the notes after them.", "structure": {"cell": {"a": 3.917, "c": 15.427}, "sites": [["Fr", "1a", 0, 0, 0], ["Ca", "2g", 0, 0, 0.3532], ["Ta", "1d", 0.5, 0.5, 0.5], ["Ta", "2h", 0.5, 0.5, 0.226], ["O", "2e", 0, 0.5, 0.5], ["O", "2h", 0.5, 0.5, 0.1107], ["O", "2h", 0.5, 0.5, 0.3737], ["O", "4i", 0, 0.5, 0.2531]], "relaxed_in": "r²SCAN", "starting_structure": "a guess, made by putting other elements into another crystal's structure, with its cell estimated from like compounds, by learned potentials and a fit to DFT's volumes"}, "values": {"electron_mass_mₑ": 0.45, "electron_masses_by_direction_mₑ": {"in the ab plane": 0.3, "along c": "over 50"}, "electron_density_of_states_mass_mₑ": 0.88, "effective_density_of_conduction_states_at_300_K_per_cm3": 2.1e+19, "conduction_bottom_at": "Γ", "distance_to_the_next_conduction_band_eV": 0.26, "hole_mass_mₑ": 3.0, "hole_masses_by_direction_mₑ": {"in the ab plane": 2.2, "along c": 14}, "hole_density_of_states_mass_mₑ": 7.5, "effective_density_of_valence_states_at_300_K_per_cm3": 5.1e+20, "valence_top_at": "A", "distance_to_the_next_valence_band_eV": 0.0}, "ground_state": {"method": "r²SCAN", "program": "dft", "energy_above_hull_meV_per_atom": 31, "magnetic_order": "none"}, "notes_on_the_results": {"notes": ["Electrons, whose edge lies at Γ: 0.30 mₑ in the ab plane and over 100000 along c, with a harmonic mean of 0.45. Their density-of-states mass, with all bands and valleys, is 0.88 mₑ. At the edge's own wavevector, the next band lies 0.28 eV higher. Among the states within 0.1 eV of the edge, that vertical distance falls to about 0.26 eV.", "Two bands meet at the valence top, to within 5 meV.", "HSE06 puts the conduction bottom at Z, so the electrons' masses may differ from these."], "on_the_method": {"known_error": "We have no test on bands as narrow as its holes', whose masses depend strongly on the functional, and whose real carriers often hop as small polarons, while in our tests the electrons' masses of 12 semiconductors were 8% off HSE06's."}}, "run_times": {"this_property": ["r²SCAN single point with band energies (16 atoms, 36 k-points, bands at 40 k-points): 17 s on 4 vCPUs (Intel Xeon).", "r²SCAN single point with band energies, 5 runs (16 atoms, 36 k-points): from 9 s (bands at 190 k-points) to 39 s (bands at 320 k-points) on 16 vCPUs, summing to 1.9 min.", "BoltzTraP2, band interpolation and Boltzmann transport (16 atoms, 8 bands, 531 irreducible k-points): 22 s on 4 vCPUs (Intel Xeon).", "Together these used 34 vCPU-minutes."]}}